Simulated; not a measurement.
{"material": "Fd-3m Si(110) on F-43m InSb(110)", "family": "junctions of semiconductors and insulators", "design": {"substrate": "InSb", "film": "Si", "fit": 1}, "method": "One abrupt interface between two stoichiometric slabs in vacuum, at 0 K, with the film strained to the substrate. Indices are on the axes of each space group's standard setting. Each crystal was relaxed beforehand in r²SCAN+rVV10 in VASP. The learned potential PET-MAD ranked its faces and endings, and with D3 chose the arrangement, and but for magnetic metals and some other magnets set the film's thinning and inner displacements and each slab's far face, which DFT holds as they are. r²SCAN+rVV10 in our DFT code (PAW, 480 eV, dipole correction) relaxed up to 6 Å on each side of the interface, and the same atoms of each slab alone, for up to three pairs of endings. The values are those of the pair with the highest work of separation less the cost of its two cuts, which is the potential's less what the bare slabs gain in DFT. Band edges are those of the unstrained bulk crystals in HSE06, plus any spin–orbit shift from r²SCAN in VASP, lined up by the atoms' potentials in each slab's middle, and followed to the interface along any field there.", "check_against_measurements": {"summary": "The valence offsets were compared with published measurements on 103 pairs, whatever face was measured, and the conduction offsets on 40, many of them derived from measured gaps. They were 0.91 and 0.93 eV off (root mean square). Half of the valence offsets were within 0.38 eV, but 19 missed by over 1 eV, and the worst by 3.9 eV. Sorted afterwards, those with a face that is said to be made neutral by a partly filled plane, or with a warning of a field, did no better than predicting no change, and those with a gap of over 6 eV were about 1.2 eV off. The work and the dipole are unchecked. About a fifth of the library was added after this comparison: most of its magnets, ordered alloys and semimetals, every crystal of over 24 atoms, and those with Pr, Nd or a noble gas.", "properties": {"valence offset": {"bar": "missed, with a mean error in a change of 0.92 eV, against a bar of 0.35 and 1.76 for predicting no change", "least_change_taken_as_resolved": "0.95 eV"}, "conduction offset": {"bar": "missed, with a mean error in a change of 0.70 eV, against a bar of 0.35 and 1.42 for predicting no change", "least_change_taken_as_resolved": "0.95 eV"}}}, "known_limit": "Our DFT code often warns that a k-mesh, which is shifted off Γ, lacks the crystal's symmetry. For 107 bulk crystals with that warning, the HSE06 gaps were within 0.1 eV of VASP's. Its effect on the slabs is untested.", "warnings": ["Nothing tests how far the two crystals would react in time, or whether this interface could be grown. Other faces, endings or oxygen contents can give very different values."], "caution": "Some of these results are doubtful; see the notes after them.", "substrate": {"formula": "InSb", "space_group": "F-43m", "lattice_lengths_A": [6.528, 6.528, 6.528], "face": "(110)", "cells_in_the_ending": 1, "outer_planes_before_relaxing": "InSb, InSb at 2.3 Å", "on_the_relaxed_bare_face": "each element's outermost atom lies at a depth of 0.0 Å for Sb and 0.8 Å for In", "hse06_gap_eV": 0.09, "r2scan_rvv10_gap_without_spin_orbit_coupling_eV": 0.09, "spin_orbit_coupling_included": true, "bare_ionisation_energy_eV": 4.61, "bare_electron_affinity_eV": 4.52}, "film": {"formula": "Si", "space_group": "Fd-3m", "lattice_lengths_A": [5.431, 5.431, 5.431], "face": "(110)", "cells_in_the_ending": 1, "outer_planes_before_relaxing": "Si₂, Si₂ at 1.9 Å", "note": "The lattice lengths are the unstrained crystal's, and the bare levels the strained film's.", "hse06_gap_eV": 1.12, "r2scan_rvv10_gap_without_spin_orbit_coupling_eV": 0.72, "spin_orbit_coupling_included": false, "bare_ionisation_energy_eV": 5.44, "bare_electron_affinity_eV": 4.32}, "fit": "3 cells of Si(110) on 2 of InSb(110), with [1-1-2] along [001], in 60.3 Å² and 118 atoms; the film is strained by −1.9% and −1.9% in the plane and +1.2% along its normal", "values": {"valence_offset_eV": 0.01, "conduction_offset_eV": 1.03, "work_of_separation_J_per_m2": 1.67, "shortest_distance_across_A": 2.53, "interface_dipole_eV": 0.84, "alignment": "between types I and II, as the two valence edges are nearly level"}, "standard_errors": {"valence_offset_eV": 0.2, "conduction_offset_eV": 0.2, "interface_dipole_eV": 0.2}, "definitions": {"valence_offset_eV": "The film's valence edge less the substrate's.", "conduction_offset_eV": "The film's conduction edge less the substrate's.", "work_of_separation_J_per_m2": "The energy to part the interface into two relaxed slabs, with the film still strained.", "shortest_distance_across_A": "The shortest distance between an atom of the substrate and one of the film.", "interface_dipole_eV": "How far joining raises the film's levels against the substrate's, from where a common vacuum level puts them.", "standard_errors": "Rough allowances for tied endings, a field in a slab, charge in r²SCAN's bands or a semimetal's gap on the k-mesh. They aren't statistical, and leave out the method's own error."}, "search": ["the learned potential PET-MAD, with D3's dispersion, relaxed 32 placings, and has a work of separation of 1.66 J/m² for this one", "InSb ends, before relaxing and in one cell of its face, in InSb, InSb at 2.3 Å", "Si ends, before relaxing and in one cell of its face, in Si₂, Si₂ at 1.9 Å", "the far face of Si, away from the interface, is capped with hydrogen, which the count of atoms includes"], "other_endings": [], "bonding": "shortest distance across 2.53 Å (Si–In, the film's atom first); contacts within 1.17 times their covalent radii and 0.7 Å of both atoms' shortest: Si–In 5.0 per nm² at 2.53–2.70 Å, Si–Sb 5.0 per nm² at 2.56–2.71 Å", "structure": {"cell_A": [[0.0, 6.528, 0.0], [-9.231, 0.0, 0.0], [0.0, 0.0, 60.48]], "symbols": "In Sb In Sb In Sb In Sb In Sb In Sb In Sb In Sb In Sb In Sb In Sb In Sb In Sb In Sb In Sb In Sb In Sb In Sb In Sb In Sb Si Si Si Si Si Si Si Si Si Si Si Si Si Si Si Si Si Si Si Si Si Si Si Si H H Si Si Si Si Si Si Si Si Si Si Si Si Si Si Si Si Si Si Si Si Si Si Si Si H H Si Si Si Si Si Si Si Si Si Si Si Si Si Si Si Si Si Si Si Si Si Si Si Si H H", "substrate_atoms": 40, "positions_from_the_learned_potential_A": [[-2.31, 3.73, 8.25], [-4.62, 5.1, 7.43], [-4.61, 6.47, 9.93], [-2.3, 1.58, 10.03], [-2.31, 3.26, 12.3], [-4.62, 4.9, 12.3], [-4.62, 0.0, 14.61], [-2.31, 1.63, 14.61], [-2.31, 3.26, 16.92], [-4.62, 4.9, 16.92], [-4.62, 0.0, 19.22], [-2.31, 1.63, 19.22], [-2.31, 3.26, 21.53], [-4.62, 4.9, 21.53], [-4.62, 0.0, 23.84], [-2.31, 1.63, 23.84], [-2.25, 3.4, 26.04], [-4.61, 4.82, 26.1], [-5.17, 5.38, 28.78], [-1.87, 2.66, 28.8], [-6.93, 3.73, 8.25], [-9.23, 5.1, 7.43], [-9.22, 6.47, 9.93], [-6.92, 1.58, 10.03], [-6.92, 3.26, 12.3], [0.0, 4.9, 12.3], [0.0, 0.0, 14.61], [-6.92, 1.63, 14.61], [-6.92, 3.26, 16.92], [0.0, 4.9, 16.92], [0.0, 0.0, 19.22], [-6.92, 1.63, 19.22], [-6.92, 3.26, 21.53], [0.0, 4.9, 21.53], [0.0, 0.0, 23.84], [-6.92, 1.63, 23.84], [-6.91, 3.24, 26.13], [-9.19, 5.0, 26.21], [-0.13, 0.38, 28.34], [-6.71, 1.2, 28.14], [-6.98, 0.7, 51.86], [-0.06, 0.69, 51.86], [-6.98, 3.97, 49.92], [-6.22, 1.77, 49.92], [-6.98, 0.7, 47.99], [-0.07, 0.68, 47.98], [-6.98, 3.96, 46.05], [-6.22, 1.77, 46.05], [-6.98, 0.7, 44.1], [-0.07, 0.68, 44.1], [-6.98, 3.96, 42.16], [-6.22, 1.77, 42.16], [-6.98, 0.7, 40.22], [-0.07, 0.68, 40.22], [-6.98, 3.96, 38.27], [-6.22, 1.77, 38.27], [-6.98, 0.7, 36.33], [-0.07, 0.68, 36.33], [-6.98, 3.98, 34.39], [-6.24, 1.78, 34.36], [-6.95, 0.76, 32.36], [-0.07, 0.62, 32.41], [-6.96, 4.11, 30.38], [-6.07, 1.99, 30.48], [-6.46, 1.44, 53.05], [-0.59, 6.48, 53.05], [-0.83, 2.88, 51.86], [-3.14, 2.86, 51.86], [-0.82, 6.14, 49.92], [-0.07, 3.94, 49.92], [-0.82, 2.87, 47.99], [-3.14, 2.86, 47.98], [-0.82, 6.14, 46.05], [-0.07, 3.94, 46.05], [-0.82, 2.87, 44.1], [-3.14, 2.85, 44.1], [-0.82, 6.14, 42.16], [-0.07, 3.94, 42.16], [-0.82, 2.87, 40.22], [-3.14, 2.85, 40.22], [-0.82, 6.14, 38.27], [-0.07, 3.94, 38.27], [-0.82, 2.87, 36.33], [-3.14, 2.85, 36.33], [-0.81, 6.13, 34.38], [-0.05, 3.93, 34.4], [-0.78, 2.82, 32.48], [-3.1, 2.89, 32.52], [-0.94, 5.97, 30.56], [-0.13, 3.84, 30.48], [-0.31, 3.61, 53.05], [-3.66, 2.13, 53.05], [-3.9, 5.05, 51.86], [-6.22, 5.04, 51.86], [-3.9, 1.79, 49.92], [-3.14, 6.12, 49.92], [-3.9, 5.05, 47.99], [-6.22, 5.03, 47.98], [-3.9, 1.79, 46.05], [-3.14, 6.12, 46.05], [-3.9, 5.05, 44.1], [-6.22, 5.03, 44.1], [-3.9, 1.79, 42.16], [-3.14, 6.12, 42.16], [-3.9, 5.05, 40.22], [-6.22, 5.03, 40.22], [-3.9, 1.79, 38.27], [-3.14, 6.12, 38.27], [-3.9, 5.05, 36.33], [-6.22, 5.03, 36.33], [-3.91, 1.78, 34.4], [-3.14, 6.12, 34.4], [-3.96, 5.05, 32.49], [-6.29, 5.05, 32.43], [-3.71, 1.82, 30.56], [-3.27, 6.06, 30.52], [-3.38, 5.79, 53.05], [-6.74, 4.3, 53.05]], "relaxed_positions_A": [[-2.31, 3.73, 8.25], [-4.62, 5.1, 7.43], [-4.61, 6.47, 9.93], [-2.3, 1.58, 10.03], [-2.31, 3.26, 12.3], [-4.62, 4.9, 12.3], [-4.62, 0.0, 14.61], [-2.31, 1.63, 14.61], [-2.31, 3.26, 16.92], [-4.62, 4.9, 16.92], [-4.62, 0.0, 19.22], [-2.31, 1.63, 19.22], [-2.31, 3.26, 21.53], [-4.62, 4.9, 21.53], [-4.62, 0.0, 23.84], [-2.31, 1.63, 23.84], [-2.24, 3.42, 26.03], [-4.61, 4.83, 26.1], [-5.16, 5.37, 28.8], [-1.89, 2.68, 28.79], [-6.93, 3.73, 8.25], [-9.23, 5.1, 7.43], [-9.22, 6.47, 9.93], [-6.92, 1.58, 10.03], [-6.92, 3.26, 12.3], [0.0, 4.9, 12.3], [0.0, 0.0, 14.61], [-6.92, 1.63, 14.61], [-6.92, 3.26, 16.92], [0.0, 4.9, 16.92], [0.0, 0.0, 19.22], [-6.92, 1.63, 19.22], [-6.92, 3.26, 21.53], [0.0, 4.9, 21.53], [0.0, 0.0, 23.84], [-6.92, 1.63, 23.84], [-6.91, 3.24, 26.15], [-9.19, 5.01, 26.2], [-0.17, 0.41, 28.35], [-6.73, 1.18, 28.13], [-6.97, 0.7, 51.86], [-0.06, 0.69, 51.86], [-6.97, 3.97, 49.93], [-6.21, 1.77, 49.93], [-6.97, 0.7, 47.99], [-0.06, 0.68, 47.99], [-6.97, 3.96, 46.05], [-6.21, 1.77, 46.05], [-6.97, 0.7, 44.11], [-0.06, 0.68, 44.11], [-6.97, 3.96, 42.16], [-6.21, 1.77, 42.16], [-6.97, 0.7, 40.22], [-0.06, 0.68, 40.22], [-6.97, 3.96, 38.28], [-6.21, 1.77, 38.28], [-6.97, 0.7, 36.33], [-0.06, 0.68, 36.33], [-6.98, 3.98, 34.39], [-6.23, 1.78, 34.36], [-6.94, 0.76, 32.35], [-0.06, 0.62, 32.4], [-6.95, 4.1, 30.37], [-6.06, 1.99, 30.47], [-6.45, 1.44, 53.05], [-0.58, 6.48, 53.05], [-0.82, 2.88, 51.86], [-3.13, 2.87, 51.86], [-0.81, 6.14, 49.93], [-0.06, 3.95, 49.93], [-0.82, 2.88, 47.99], [-3.14, 2.86, 47.99], [-0.82, 6.14, 46.05], [-0.06, 3.94, 46.05], [-0.82, 2.88, 44.11], [-3.14, 2.86, 44.11], [-0.82, 6.14, 42.16], [-0.06, 3.94, 42.16], [-0.82, 2.88, 40.22], [-3.14, 2.86, 40.22], [-0.82, 6.14, 38.28], [-0.06, 3.94, 38.28], [-0.82, 2.88, 36.33], [-3.14, 2.86, 36.33], [-0.8, 6.12, 34.38], [-0.05, 3.93, 34.4], [-0.78, 2.82, 32.48], [-3.09, 2.89, 32.51], [-0.94, 5.96, 30.55], [-0.12, 3.83, 30.48], [-0.3, 3.61, 53.05], [-3.66, 2.13, 53.05], [-3.9, 5.05, 51.86], [-6.21, 5.04, 51.86], [-3.89, 1.79, 49.93], [-3.14, 6.12, 49.93], [-3.89, 5.05, 47.99], [-6.21, 5.04, 47.99], [-3.89, 1.79, 46.05], [-3.14, 6.12, 46.05], [-3.89, 5.05, 44.11], [-6.21, 5.03, 44.11], [-3.89, 1.79, 42.16], [-3.14, 6.12, 42.16], [-3.89, 5.05, 40.22], [-6.21, 5.03, 40.22], [-3.89, 1.79, 38.28], [-3.14, 6.12, 38.28], [-3.89, 5.05, 36.33], [-6.21, 5.03, 36.33], [-3.9, 1.78, 34.4], [-3.14, 6.12, 34.4], [-3.95, 5.05, 32.49], [-6.29, 5.06, 32.43], [-3.71, 1.8, 30.56], [-3.26, 6.05, 30.51], [-3.38, 5.79, 53.05], [-6.73, 4.31, 53.05]], "largest_force_eV_per_A": 0.019}, "notes_on_the_results": {"warnings": ["r²SCAN inverts InSb's bands, at least with spin–orbit coupling, so its shifts are those of its p and s levels at Γ, which were told apart once beforehand. Its edges are less sure for that.", "Alone, the slab of Si has states deep in its gap, as a face that isn't fully reconstructed does. Its bare levels, the dipole and the work may therefore be far from a real surface's, and so may the line-up where the crystals hardly bond.", "In r²SCAN's narrower gaps the two crystals' bands overlap, so charge that passes between them may make the offsets too small.", "The joined cell has rearranged, moving an atom of In in InSb by 1.3 Å, and another search could end elsewhere."]}, "run_times": ["structure search with the learned potential PET-MAD and D3 (118 atoms): 251 s on 16 vCPUs (AMD EPYC).", "r²SCAN+rVV10 potentials and edges of a bulk crystal in our DFT code, 2 runs (2 atoms): 5 s each on 16 vCPUs (AMD EPYC, Intel Xeon).", "HSE06 band edges of a bulk crystal in our DFT code, 2 runs (2 atoms): 6 s each on 16 vCPUs (AMD EPYC, Intel Xeon).", "r²SCAN+rVV10 relaxation of a slab in our DFT code, 3 runs (40 to 118 atoms): 47 to 154 s each on 16 vCPUs (AMD EPYC).", "r²SCAN+rVV10 single point of a slab in our DFT code, 3 runs (40 to 118 atoms): 19 to 74 s each on 16 vCPUs (AMD EPYC)."]}